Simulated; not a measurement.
{"series": "On HfF₄(100), one Hf atom takes one CH₃CN after another", "what_changes": "their number", "about": "These values are gathered from the members' own records, and the series may have further members that aren't given here. A pair of members is compared in the methods that have both. The methods disagree on it if two put it in opposite orders, each by more than any stated margin, and it's otherwise too close to tell if one is within that margin. Signs are counted likewise. A percentage is null where the mean size is within the margin. Agreement between methods doesn't show that they're right.", "quantities": [{"quantity": "the energy to take up the last ligand, in eV", "methods_and_checks": ["A model of a step in thermal atomic layer etching. Materials and reagents are varied systematically, so this pair needn't be a known or workable etch. Each value is the energy of its equation's right side less the left, so a large positive one is a very unfavourable step. What isn't in square brackets is a gas. Each gas is the one written molecule, though some would condense or form dimers, as those of Al and Ga do strongly. Plane-wave PAW DFT, with no zero-point terms. Learned potentials proposed the structures, r²SCAN+rVV10 converged them, and any other method is a single point on those. RPBE has no dispersion term, so can put a state that dispersion binds, as it does a large adsorbed molecule, far too high. This sort of step hasn't been checked against measurements on surfaces. With two or more ligands on the atom, one search alone can miss a far lower form. "], "members": [{"member": "1", "note": "[surface] + CH₃CN → [Hf with 1 CH₃CN].", "r²SCAN+rVV10": -1.72, "HSE06-D3(BJ)": -1.62, "rev-vdW-DF2": -1.49, "RPBE": -0.69, "ωB97M-V": -1.72}, {"member": "2", "note": "[Hf with 1 CH₃CN] + CH₃CN → [Hf with 2 CH₃CN].", "r²SCAN+rVV10": -1.05, "HSE06-D3(BJ)": -0.93, "rev-vdW-DF2": -0.87, "RPBE": -0.02, "ωB97M-V": -1.06}], "agreement": {"margin": 0.03, "all methods but RPBE": {"on_each_member's_sign": {"agree": 2, "disagree": 0}, "on_each_pair's_order": {"agree": 1, "disagree": 0}}, "all methods": {"on_each_member's_sign": {"agree": 1, "disagree": 0, "too_close_to_tell": 1}, "on_each_pair's_order": {"agree": 1, "disagree": 0}}, "HSE06-D3(BJ) against r²SCAN+rVV10": {"on_each_member's_sign": {"agree": 2, "disagree": 0}, "on_each_pair's_order": {"agree": 1, "disagree": 0}, "mean_difference": 0.11, "mean_absolute_difference_as_percent_of_the_mean_size": 7.9, "mean_absolute_difference_in_changes_between_members_as_percent_of_their_mean_size": 3.0}, "rev-vdW-DF2 against r²SCAN+rVV10": {"on_each_member's_sign": {"agree": 2, "disagree": 0}, "on_each_pair's_order": {"agree": 1, "disagree": 0}, "mean_difference": 0.205, "mean_absolute_difference_as_percent_of_the_mean_size": 14.8, "mean_absolute_difference_in_changes_between_members_as_percent_of_their_mean_size": 7.5}, "ωB97M-V against r²SCAN+rVV10": {"on_each_member's_sign": {"agree": 2, "disagree": 0}, "on_each_pair's_order": {"agree": 1, "disagree": 0}, "mean_difference": -0.005, "mean_absolute_difference_as_percent_of_the_mean_size": 0.4, "mean_absolute_difference_in_changes_between_members_as_percent_of_their_mean_size": 1.5}, "RPBE against r²SCAN+rVV10": {"on_each_member's_sign": {"agree": 1, "disagree": 0, "too_close_to_tell": 1}, "on_each_pair's_order": {"agree": 1, "disagree": 0}, "mean_difference": 1.03, "mean_absolute_difference_as_percent_of_the_mean_size": 74.4, "mean_absolute_difference_in_changes_between_members_as_percent_of_their_mean_size": 0.0}}}, {"quantity": "the energy for the atom to leave with its ligands, in eV", "methods_and_checks": ["A model of a step in thermal atomic layer etching. Materials and reagents are varied systematically, so this pair needn't be a known or workable etch. Each value is the energy of its equation's right side less the left, so a large positive one is a very unfavourable step. What isn't in square brackets is a gas. Each gas is the one written molecule, though some would condense or form dimers, as those of Al and Ga do strongly. Plane-wave PAW DFT, with no zero-point terms. Learned potentials proposed the structures, r²SCAN+rVV10 converged them, and any other method is a single point on those. RPBE has no dispersion term, so can put a state that dispersion binds, as it does a large adsorbed molecule, far too high. This sort of step hasn't been checked against measurements on surfaces. With two or more ligands on the atom, one search alone can miss a far lower form. "], "members": [{"member": "1", "note": "[Hf with 1 CH₃CN] → [vacancy] + HfF₄(CH₃CN).", "r²SCAN+rVV10": 4.51, "HSE06-D3(BJ)": 4.06, "rev-vdW-DF2": 3.44, "RPBE": 1.0, "ωB97M-V": 4.57}, {"member": "2", "note": "[Hf with 2 CH₃CN] → [vacancy] + HfF₄(CH₃CN)₂.", "r²SCAN+rVV10": 5.03, "HSE06-D3(BJ)": 4.52, "rev-vdW-DF2": 3.87, "RPBE": 0.84, "ωB97M-V": 5.11}], "agreement": {"margin": 0.03, "all methods but RPBE": {"on_each_member's_sign": {"agree": 2, "disagree": 0}, "on_each_pair's_order": {"agree": 1, "disagree": 0}}, "all methods": {"on_each_member's_sign": {"agree": 2, "disagree": 0}, "on_each_pair's_order": {"agree": 0, "disagree": 1}}, "HSE06-D3(BJ) against r²SCAN+rVV10": {"on_each_member's_sign": {"agree": 2, "disagree": 0}, "on_each_pair's_order": {"agree": 1, "disagree": 0}, "mean_difference": -0.48, "mean_absolute_difference_as_percent_of_the_mean_size": 10.1, "mean_absolute_difference_in_changes_between_members_as_percent_of_their_mean_size": 11.5}, "rev-vdW-DF2 against r²SCAN+rVV10": {"on_each_member's_sign": {"agree": 2, "disagree": 0}, "on_each_pair's_order": {"agree": 1, "disagree": 0}, "mean_difference": -1.11, "mean_absolute_difference_as_percent_of_the_mean_size": 23.4, "mean_absolute_difference_in_changes_between_members_as_percent_of_their_mean_size": 17.3}, "ωB97M-V against r²SCAN+rVV10": {"on_each_member's_sign": {"agree": 2, "disagree": 0}, "on_each_pair's_order": {"agree": 1, "disagree": 0}, "mean_difference": 0.07, "mean_absolute_difference_as_percent_of_the_mean_size": 1.5, "mean_absolute_difference_in_changes_between_members_as_percent_of_their_mean_size": 3.8}, "RPBE against r²SCAN+rVV10": {"on_each_member's_sign": {"agree": 2, "disagree": 0}, "on_each_pair's_order": {"agree": 0, "disagree": 1}, "mean_difference": -3.85, "mean_absolute_difference_as_percent_of_the_mean_size": 80.7, "mean_absolute_difference_in_changes_between_members_as_percent_of_their_mean_size": 130.8}}}, {"quantity": "the energy of the whole removal from this site, in eV", "methods_and_checks": ["A model of a step in thermal atomic layer etching. Materials and reagents are varied systematically, so this pair needn't be a known or workable etch. Each value is the energy of its equation's right side less the left, so a large positive one is a very unfavourable step. What isn't in square brackets is a gas. Each gas is the one written molecule, though some would condense or form dimers, as those of Al and Ga do strongly. Plane-wave PAW DFT, with no zero-point terms. Learned potentials proposed the structures, r²SCAN+rVV10 converged them, and any other method is a single point on those. RPBE has no dispersion term, so can put a state that dispersion binds, as it does a large adsorbed molecule, far too high. This sort of step hasn't been checked against measurements on surfaces. With two or more ligands on the atom, one search alone can miss a far lower form. "], "members": [{"member": "1", "note": "[surface] + CH₃CN → [vacancy] + HfF₄(CH₃CN).", "r²SCAN+rVV10": 2.79, "HSE06-D3(BJ)": 2.44, "rev-vdW-DF2": 1.95, "RPBE": 0.31, "ωB97M-V": 2.85}, {"member": "2", "note": "[surface] + 2 CH₃CN → [vacancy] + HfF₄(CH₃CN)₂.", "r²SCAN+rVV10": 2.25, "HSE06-D3(BJ)": 1.97, "rev-vdW-DF2": 1.51, "RPBE": 0.13, "ωB97M-V": 2.33}], "agreement": {"margin": 0.03, "all methods but RPBE": {"on_each_member's_sign": {"agree": 2, "disagree": 0}, "on_each_pair's_order": {"agree": 1, "disagree": 0}}, "all methods": {"on_each_member's_sign": {"agree": 2, "disagree": 0}, "on_each_pair's_order": {"agree": 1, "disagree": 0}}, "HSE06-D3(BJ) against r²SCAN+rVV10": {"on_each_member's_sign": {"agree": 2, "disagree": 0}, "on_each_pair's_order": {"agree": 1, "disagree": 0}, "mean_difference": -0.315, "mean_absolute_difference_as_percent_of_the_mean_size": 12.5, "mean_absolute_difference_in_changes_between_members_as_percent_of_their_mean_size": 13.0}, "rev-vdW-DF2 against r²SCAN+rVV10": {"on_each_member's_sign": {"agree": 2, "disagree": 0}, "on_each_pair's_order": {"agree": 1, "disagree": 0}, "mean_difference": -0.79, "mean_absolute_difference_as_percent_of_the_mean_size": 31.3, "mean_absolute_difference_in_changes_between_members_as_percent_of_their_mean_size": 18.5}, "ωB97M-V against r²SCAN+rVV10": {"on_each_member's_sign": {"agree": 2, "disagree": 0}, "on_each_pair's_order": {"agree": 1, "disagree": 0}, "mean_difference": 0.07, "mean_absolute_difference_as_percent_of_the_mean_size": 2.8, "mean_absolute_difference_in_changes_between_members_as_percent_of_their_mean_size": 3.7}, "RPBE against r²SCAN+rVV10": {"on_each_member's_sign": {"agree": 2, "disagree": 0}, "on_each_pair's_order": {"agree": 1, "disagree": 0}, "mean_difference": -2.3, "mean_absolute_difference_as_percent_of_the_mean_size": 91.3, "mean_absolute_difference_in_changes_between_members_as_percent_of_their_mean_size": 66.7}}}, {"quantity": "the energy of the whole removal from the bulk crystal, in eV", "methods_and_checks": ["A model of a step in thermal atomic layer etching. Materials and reagents are varied systematically, so this pair needn't be a known or workable etch. Each value is the energy of its equation's right side less the left, so a large positive one is a very unfavourable step. What isn't in square brackets is a gas. Each gas is the one written molecule, though some would condense or form dimers, as those of Al and Ga do strongly. Plane-wave PAW DFT, with no zero-point terms. Learned potentials proposed the structures, r²SCAN+rVV10 converged them, and any other method is a single point on those. RPBE has no dispersion term, so can put a state that dispersion binds, as it does a large adsorbed molecule, far too high. This sort of step hasn't been checked against measurements on surfaces. With two or more ligands on the atom, one search alone can miss a far lower form. "], "members": [{"member": "1", "note": "[Hf's share of the crystal] + CH₃CN → HfF₄(CH₃CN).", "r²SCAN+rVV10": 1.87, "HSE06-D3(BJ)": 1.59, "rev-vdW-DF2": 1.23, "RPBE": -0.01, "ωB97M-V": 1.94}, {"member": "2", "note": "[Hf's share of the crystal] + 2 CH₃CN → HfF₄(CH₃CN)₂.", "r²SCAN+rVV10": 1.33, "HSE06-D3(BJ)": 1.13, "rev-vdW-DF2": 0.8, "RPBE": -0.19, "ωB97M-V": 1.41}], "agreement": {"margin": 0.03, "all methods but RPBE": {"on_each_member's_sign": {"agree": 2, "disagree": 0}, "on_each_pair's_order": {"agree": 1, "disagree": 0}}, "all methods": {"on_each_member's_sign": {"agree": 0, "disagree": 1, "too_close_to_tell": 1}, "on_each_pair's_order": {"agree": 1, "disagree": 0}}, "HSE06-D3(BJ) against r²SCAN+rVV10": {"on_each_member's_sign": {"agree": 2, "disagree": 0}, "on_each_pair's_order": {"agree": 1, "disagree": 0}, "mean_difference": -0.24, "mean_absolute_difference_as_percent_of_the_mean_size": 15.0, "mean_absolute_difference_in_changes_between_members_as_percent_of_their_mean_size": 14.8}, "rev-vdW-DF2 against r²SCAN+rVV10": {"on_each_member's_sign": {"agree": 2, "disagree": 0}, "on_each_pair's_order": {"agree": 1, "disagree": 0}, "mean_difference": -0.585, "mean_absolute_difference_as_percent_of_the_mean_size": 36.6, "mean_absolute_difference_in_changes_between_members_as_percent_of_their_mean_size": 20.4}, "ωB97M-V against r²SCAN+rVV10": {"on_each_member's_sign": {"agree": 2, "disagree": 0}, "on_each_pair's_order": {"agree": 1, "disagree": 0}, "mean_difference": 0.075, "mean_absolute_difference_as_percent_of_the_mean_size": 4.7, "mean_absolute_difference_in_changes_between_members_as_percent_of_their_mean_size": 1.9}, "RPBE against r²SCAN+rVV10": {"on_each_member's_sign": {"agree": 0, "disagree": 1, "too_close_to_tell": 1}, "on_each_pair's_order": {"agree": 1, "disagree": 0}, "mean_difference": -1.7, "mean_absolute_difference_as_percent_of_the_mean_size": 106.3, "mean_absolute_difference_in_changes_between_members_as_percent_of_their_mean_size": 66.7}}}]}